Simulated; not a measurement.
{"formula": "ScHf2Ni3", "space_group": "P4/mmm", "property": "Bader charges", "method": {"name": "r²SCAN, with Bader's analysis of the density", "program": "our DFT code", "known_error": "In our tests on over 100 crystals, our DFT code's and VASP's mean charges of an element differed by 0.01 e in the median, and by about 0.3 e at most, in perchlorates, where our DFT code's match a calculation with all the electrons."}, "notes": ["Sites are numbered by element in the order of the structure's list, and are given only where an element's atoms differ by 0.05 e or more.", "A Bader charge is not an oxidation state: in a salt it's usually smaller, and in an alloy it also counts how the atoms share the space.", "Our own script averages the atoms' charges, and gives any maximum of the density on a bond between two like atoms of a non-metal or metalloid to those atoms.", "Electrons between the atoms, as in an electride, count as an atom's unless the density has a maximum there.", "The values leave out spin–orbit coupling."], "values": {"mean_charges_e": {"Sc": 1.5, "Hf": 1.44, "Ni": -1.46}, "charges_of_unlike_sites_e": {"Ni1": -1.34, "Ni2": -1.52}, "mean_basin_volumes_Å3": {"Sc": 11.6, "Hf": 13.8, "Ni": 18.8}}, "structure": {"cell": {"a": 3.168, "c": 9.524}, "sites": [["Sc", "1a", 0, 0, 0], ["Hf", "2g", 0, 0, 0.3328], ["Ni", "1d", 0.5, 0.5, 0.5], ["Ni", "2h", 0.5, 0.5, 0.1858]], "relaxed_in": "r²SCAN", "starting_structure": "a guess, made by putting other elements into a known structure and scaling its cell"}, "ground_state": {"method": "r²SCAN", "program": "our DFT code", "energy_above_hull_meV_per_atom": 62, "magnetic_order": "none"}, "run_times": {"this_property": ["Our DFT code, r²SCAN single point with Bader charges (6 atoms, 968 k-points): 23 s on 4 vCPUs (AMD EPYC)."]}}